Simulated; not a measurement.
{"material": "Fm-3m VN(100) on P4/nmm LaOF(001)", "family": "metals on semiconductors and insulators", "design": {"substrate": "LaOF", "film": "VN", "fit": 1}, "method": "One abrupt interface between two stoichiometric slabs in vacuum, at 0 K, with the film strained to the substrate. Indices are on the axes of each space group's standard setting. Each crystal was relaxed beforehand in r²SCAN+rVV10 in VASP. The learned potential PET-MAD ranked its faces and endings, and with D3 chose the arrangement, and but for magnetic metals and some other magnets set the film's thinning and inner displacements and each slab's far face, which DFT holds as they are. r²SCAN+rVV10 in our DFT code (PAW, 480 eV, dipole correction) relaxed up to 6 Å on each side of the interface, and the same atoms of each slab alone, for up to three pairs of endings. The values are those of the pair with the highest work of separation less the cost of its two cuts, which is the potential's less what the bare slabs gain in DFT. Band edges are those of the unstrained bulk crystals in HSE06, plus any spin–orbit shift from r²SCAN in VASP, lined up by the atoms' potentials in each slab's middle, and followed to the interface along any field there.", "check_against_measurements": {"summary": "The barriers were compared with published measurements on 249 pairs, whatever face was measured and with a pair's two barriers related by its measured gap, and were 0.45 eV off for electrons and 0.53 for holes (root mean square), with the largest misses on wide gaps. Their differences between two substrates under one metal beat predicting none, though for electrons only narrowly without the gaps of over 5 eV, but those between two metals on one substrate didn't: they were 0.44 eV off against 0.38, though 70% of those measured at 0.2 eV or more had the right sign. The works were compared with those of 62 pairs, mostly from liquid drops on ceramics or glass and then raised by 28% (the median by which the solid metals' calculated surface energies exceed their liquids' measured surface tensions), and were 0.76 J/m² too high on average, most of all on nitrides, SiC and diamond, and their differences were worse than predicting none (1.04 against 0.54 J/m²). The dipole is unchecked. Where two metals' barriers were calculated to differ by 0.65 eV or more, the measured difference was typically a third of that, so a ranking of metals is the calculation's, and may not hold in real contacts. The 25 electron barriers that were calculated at 0.6 eV or less, with 1.5 eV or more for holes, were 0.5 eV too low on average. About a fifth of the library was added after this comparison: most of its magnets, ordered alloys and semimetals, every crystal of over 24 atoms, and those with Pr, Nd or a noble gas. Eleven electron barriers with those metals, seven of them Cr's, were then 0.77 eV off, or 0.43 without Cr on BN, which was 2.2 eV too low. Three more were stopped unfinished.", "properties": {"electron barrier": {"bar": "missed, with an error in a change of substrate of 0.63 eV, against a bar of 0.40 and 1.31 for predicting no change", "least_change_taken_as_resolved": "0.65 eV"}, "hole barrier": {"bar": "missed, with an error in a change of substrate of 0.80 eV, against a bar of 0.40 and 1.71 for predicting no change", "least_change_taken_as_resolved": "0.8 eV"}}, "failed": {"a barrier's change between two metals on one substrate": "an error of 0.44 eV, against a bar of 0.40 and 0.38 for predicting no change", "work of separation": "an error in a change of 1.04 J/m², against a bar of 0.45 and 0.54 for predicting no change"}}, "known_limit": "Against measurements of liquid metals on crystals with a gap, this method's works of separation did worse than predicting no change. They are those of ideal, clean faces, and can be many times the measured ones, above all on diamond, SiC and nitrides.", "warnings": ["VN is taken to have no magnetic order, and so has no spin here, whether or not r²SCAN would give it a moment.", "Nothing tests how far the two crystals would react in time, or whether this interface could be grown. Other faces, endings or oxygen contents can give very different values."], "caution": "Some of these results are doubtful; see the notes after them.", "substrate": {"formula": "LaOF", "space_group": "P4/nmm", "lattice_lengths_A": [4.059, 4.059, 5.797], "face": "(001)", "cells_in_the_ending": 1, "outer_planes_before_relaxing": "F, La at 1.6 Å, O₂ at 2.9 Å (the cut goes through a plane of F₂, and leaves it partly filled, with F)", "on_the_relaxed_bare_face": "each element's outermost atom lies at a depth of 0.0 Å for F, 1.3 Å for La and 2.5 Å for O", "hse06_gap_eV": 6.39, "r2scan_rvv10_gap_without_spin_orbit_coupling_eV": 5.02, "spin_orbit_coupling_included": true, "bare_ionisation_energy_eV": 7.66, "bare_electron_affinity_eV": 1.27}, "film": {"formula": "VN", "space_group": "Fm-3m", "lattice_lengths_A": [4.099, 4.099, 4.099], "face": "(100)", "cells_in_the_ending": 1, "outer_planes_before_relaxing": "VN, VN at 2.0 Å", "on_the_relaxed_bare_face": "each element's outermost atom lies at a depth of 0.0 Å for N and 0.3 Å for V", "note": "The lattice lengths are the unstrained crystal's, and the bare levels the strained film's.", "bare_work_function_eV": 3.87}, "fit": "2 cells of VN(100) on 1 of LaOF(001), with [010] along [100], in 16.5 Å² and 48 atoms; the film is strained by −1.0% and −1.0% in the plane and +0.8% along its normal", "values": {"electron_barrier_eV": 2.91, "hole_barrier_eV": 3.48, "work_of_separation_J_per_m2": 0.99, "shortest_distance_across_A": 2.08, "interface_dipole_eV": -0.31}, "standard_errors": {}, "definitions": {"electron_barrier_eV": "The substrate's conduction edge less the Fermi level.", "hole_barrier_eV": "The Fermi level less the substrate's valence edge.", "work_of_separation_J_per_m2": "The energy to part the interface into two relaxed slabs, with the film still strained.", "shortest_distance_across_A": "The shortest distance between an atom of the substrate and one of the film.", "interface_dipole_eV": "How far joining raises the film's levels against the substrate's, from where a common vacuum level puts them."}, "search": ["the learned potential PET-MAD, with D3's dispersion, relaxed 32 placings, and has a work of separation of 1.21 J/m² for this one", "LaOF ends, before relaxing and in one cell of its face, in F, La at 1.6 Å, O₂ at 2.9 Å (the cut goes through a plane of F₂, and leaves it partly filled, with F)", "VN ends, before relaxing and in one cell of its face, in VN, VN at 2.0 Å"], "other_endings": [], "bonding": "shortest distance across 2.08 Å (V–F, the film's atom first); contacts within 1.17 times their covalent radii and 0.7 Å of both atoms' shortest: V–F 6.1 per nm² at 2.08 Å, N–La 6.1 per nm² at 3.07 Å, V–La 6.1 per nm² at 3.48 Å", "structure": {"cell_A": [[4.059, 0.0, 0.0], [0.0, 4.059, 0.0], [0.0, 0.0, 48.0]], "symbols": "F La O O La F F La O O La F F La O O La F F La O O La F V N V N V N V N V N V N V N V N V N V N V N V N", "substrate_atoms": 24, "positions_from_the_learned_potential_A": [[0.03, 4.06, 6.65], [4.06, 2.02, 8.0], [4.06, 0.0, 9.4], [2.03, 2.03, 9.16], [2.02, 4.06, 10.54], [0.0, 0.0, 12.2], [2.03, 2.03, 12.2], [0.0, 2.03, 13.84], [0.0, 0.0, 15.09], [2.03, 2.03, 15.09], [2.03, 0.0, 16.35], [0.0, 0.0, 17.99], [2.03, 2.03, 17.99], [0.0, 2.03, 19.64], [0.0, 0.0, 20.89], [2.03, 2.03, 20.89], [2.03, 0.0, 22.15], [0.0, 0.0, 23.79], [2.03, 2.03, 23.79], [0.0, 2.03, 25.43], [0.01, 0.01, 26.74], [2.01, 2.04, 26.65], [2.11, 0.0, 27.93], [3.36, 2.04, 28.96], [1.09, 1.85, 41.1], [3.13, 1.86, 41.35], [1.1, 3.88, 39.29], [1.1, 1.85, 39.17], [1.09, 1.85, 37.13], [1.09, 3.88, 37.13], [1.31, 0.03, 35.21], [1.14, 2.02, 35.06], [1.08, 2.0, 32.92], [1.23, 4.02, 33.08], [1.16, 0.0, 31.18], [1.26, 2.03, 30.88], [3.12, 3.88, 41.1], [1.1, 3.88, 41.35], [3.13, 1.85, 39.29], [3.13, 3.88, 39.17], [3.12, 3.88, 37.13], [3.12, 1.85, 37.13], [3.15, 2.02, 35.17], [3.27, 4.03, 35.05], [3.29, 3.99, 32.91], [3.15, 1.98, 33.04], [3.36, 2.06, 31.0], [3.23, 0.01, 30.86]], "relaxed_positions_A": [[0.03, 4.06, 6.65], [4.06, 2.02, 8.0], [4.06, 0.0, 9.4], [2.03, 2.03, 9.16], [2.02, 4.06, 10.54], [0.0, 0.0, 12.2], [2.03, 2.03, 12.2], [0.0, 2.03, 13.84], [0.0, 0.0, 15.09], [2.03, 2.03, 15.09], [2.03, 0.0, 16.35], [0.0, 0.0, 17.99], [2.03, 2.03, 17.99], [0.0, 2.03, 19.64], [0.0, 0.0, 20.89], [2.03, 2.03, 20.89], [2.03, 0.0, 22.15], [0.0, 0.0, 23.79], [2.03, 2.03, 23.79], [0.01, 2.03, 25.44], [0.02, -0.0, 26.75], [2.02, 2.03, 26.63], [2.11, -0.0, 27.94], [3.21, 2.02, 29.0], [1.02, 2.0, 41.14], [3.05, 2.0, 41.4], [1.03, 4.02, 39.34], [1.03, 1.99, 39.21], [1.02, 2.0, 37.17], [1.02, 4.03, 37.17], [1.05, -0.01, 35.2], [1.0, 2.02, 35.11], [0.96, 2.07, 32.99], [1.08, 4.08, 33.11], [0.96, -0.06, 31.22], [1.06, 1.99, 30.91], [3.05, 4.03, 41.14], [1.03, 4.03, 41.4], [3.06, 1.99, 39.34], [3.06, 4.02, 39.21], [3.05, 4.03, 37.17], [3.05, 2.0, 37.17], [3.01, 1.96, 35.2], [3.07, 4.01, 35.1], [3.12, 3.97, 32.98], [3.01, 1.96, 33.09], [3.14, 2.03, 31.08], [3.03, -0.02, 30.87]], "largest_force_eV_per_A": 0.064}, "notes_on_the_results": {"warnings": ["LaOF's bare levels, and so the dipole, are those of its partly filled plane, and may be far from a real surface's. So may the line-up, where the crystals hardly bond.", "The joined cell has rearranged, moving an atom of F in LaOF by 1.3 Å, and another search could end elsewhere."]}, "run_times": ["structure search with the learned potential PET-MAD and D3 (48 atoms): 186 s on 16 vCPUs (AMD EPYC).", "r²SCAN+rVV10 potentials and edges of a bulk crystal in our DFT code (6 atoms): 4 s on 16 vCPUs (AMD EPYC).", "HSE06 band edges of a bulk crystal in our DFT code (6 atoms): 8 s on 16 vCPUs (AMD EPYC).", "r²SCAN+rVV10 relaxation of a slab in our DFT code, 3 runs (24 to 48 atoms): 23 to 242 s each on 16 vCPUs (AMD EPYC).", "r²SCAN+rVV10 single point of a slab in our DFT code, 3 runs (24 to 48 atoms): 23 to 103 s each on 16 vCPUs (AMD EPYC, Intel Xeon)."]}